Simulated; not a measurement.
{"material": "Im-3m Mo(110) on Cmc2₁ SrBi₂Ta₂O₉(100)", "family": "metals on semiconductors and insulators", "design": {"substrate": "SrBi2Ta2O9", "film": "Mo", "fit": 1}, "method": "One abrupt interface between two stoichiometric slabs in vacuum, at 0 K, with the film strained to the substrate. Indices are on the axes of each space group's standard setting. Each crystal was relaxed beforehand in r²SCAN+rVV10 in VASP. The learned potential PET-MAD ranked its faces and endings, and with D3 chose the arrangement, and but for magnetic metals and some other magnets set the film's thinning and inner displacements and each slab's far face, which DFT holds as they are. r²SCAN+rVV10 in our DFT code (PAW, 480 eV, dipole correction) relaxed up to 6 Å on each side of the interface, and the same atoms of each slab alone, for up to three pairs of endings. The values are those of the pair with the highest work of separation less the cost of its two cuts, which is the potential's less what the bare slabs gain in DFT. Band edges are those of the unstrained bulk crystals in HSE06, plus any spin–orbit shift from r²SCAN in VASP, lined up by the atoms' potentials in each slab's middle, and followed to the interface along any field there.", "check_against_measurements": {"summary": "The barriers were compared with published measurements on 249 pairs, whatever face was measured and with a pair's two barriers related by its measured gap, and were 0.45 eV off for electrons and 0.53 for holes (root mean square), with the largest misses on wide gaps. Their differences between two substrates under one metal beat predicting none, though for electrons only narrowly without the gaps of over 5 eV, but those between two metals on one substrate didn't: they were 0.44 eV off against 0.38, though 70% of those measured at 0.2 eV or more had the right sign. The works were compared with those of 62 pairs, mostly from liquid drops on ceramics or glass and then raised by 28% (the median by which the solid metals' calculated surface energies exceed their liquids' measured surface tensions), and were 0.76 J/m² too high on average, most of all on nitrides, SiC and diamond, and their differences were worse than predicting none (1.04 against 0.54 J/m²). The dipole is unchecked. Where two metals' barriers were calculated to differ by 0.65 eV or more, the measured difference was typically a third of that, so a ranking of metals is the calculation's, and may not hold in real contacts. The 25 electron barriers that were calculated at 0.6 eV or less, with 1.5 eV or more for holes, were 0.5 eV too low on average. About a fifth of the library was added after this comparison: most of its magnets, ordered alloys and semimetals, every crystal of over 24 atoms, and those with Pr, Nd or a noble gas. Eleven electron barriers with those metals, seven of them Cr's, were then 0.77 eV off, or 0.43 without Cr on BN, which was 2.2 eV too low. Three more were stopped unfinished.", "properties": {"electron barrier": {"bar": "missed, with an error in a change of substrate of 0.63 eV, against a bar of 0.40 and 1.31 for predicting no change", "least_change_taken_as_resolved": "0.65 eV"}, "hole barrier": {"bar": "missed, with an error in a change of substrate of 0.80 eV, against a bar of 0.40 and 1.71 for predicting no change", "least_change_taken_as_resolved": "0.8 eV"}}, "failed": {"a barrier's change between two metals on one substrate": "an error of 0.44 eV, against a bar of 0.40 and 0.38 for predicting no change", "work of separation": "an error in a change of 1.04 J/m², against a bar of 0.45 and 0.54 for predicting no change"}}, "warnings": ["Only those faces of SrBi₂Ta₂O₉ that have small cells were tried, so it may have one of lower energy.", "Nothing tests how far the two crystals would react in time, or whether this interface could be grown. Other faces, endings or oxygen contents can give very different values."], "caution": "Some of these results are doubtful; see the notes after them.", "substrate": {"formula": "SrBi2Ta2O9", "space_group": "Cmc2_1", "lattice_lengths_A": [24.755, 5.533, 5.518], "face": "(100)", "cells_in_the_ending": 1, "outer_planes_before_relaxing": "O₂, Bi₂ at 1.3 Å, O₂ at 2.3 Å (the cut goes through a plane of O₄, and leaves it partly filled, with O₂)", "on_the_relaxed_bare_face": "each element's outermost atom lies at a depth of 0.0 Å for O, 1.1 Å for Bi, 4.2 Å for Ta and 6.3 Å for Sr", "hse06_gap_eV": 3.74, "r2scan_rvv10_gap_without_spin_orbit_coupling_eV": 2.9, "spin_orbit_coupling_included": true, "bare_ionisation_energy_eV": 8.63, "bare_electron_affinity_eV": 4.89}, "film": {"formula": "Mo", "space_group": "Im-3m", "lattice_lengths_A": [3.149, 3.149, 3.149], "face": "(110)", "cells_in_the_ending": 1, "outer_planes_before_relaxing": "Mo, Mo at 2.2 Å", "note": "The lattice lengths are the unstrained crystal's, and the bare levels the strained film's.", "bare_work_function_eV": 4.75}, "fit": "9 cells of Mo(110) on 2 of SrBi₂Ta₂O₉(100), with [1-1-1] along [01-1], in 61.1 Å² and 166 atoms; the film is strained by +1.3% and −4.5% in the plane and +1.1% along its normal", "values": {"electron_barrier_eV": 0.99, "hole_barrier_eV": 2.74, "work_of_separation_J_per_m2": 3.35, "shortest_distance_across_A": 2.01, "interface_dipole_eV": -1.14}, "standard_errors": {}, "definitions": {"electron_barrier_eV": "The substrate's conduction edge less the Fermi level.", "hole_barrier_eV": "The Fermi level less the substrate's valence edge.", "work_of_separation_J_per_m2": "The energy to part the interface into two relaxed slabs, with the film still strained.", "shortest_distance_across_A": "The shortest distance between an atom of the substrate and one of the film.", "interface_dipole_eV": "How far joining raises the film's levels against the substrate's, from where a common vacuum level puts them."}, "search": ["the learned potential PET-MAD, with D3's dispersion, relaxed 32 placings, and has a work of separation of 3.19 J/m² for this one", "SrBi₂Ta₂O₉ ends, before relaxing and in one cell of its face, in O₂, Bi₂ at 1.3 Å, O₂ at 2.3 Å (the cut goes through a plane of O₄, and leaves it partly filled, with O₂)"], "other_endings": [], "bonding": "shortest distance across 2.01 Å (Mo–O, the film's atom first); contacts within 1.17 times their covalent radii and 0.7 Å of both atoms' shortest: Mo–O 19.7 per nm² at 2.01–2.15 Å", "structure": {"cell_A": [[5.518, 5.533, 0.0], [-5.518, 5.533, 0.0], [0.0, 0.0, 51.2]], "symbols": "O O Bi Bi O O Ta Ta O O O O Sr Sr O O O O O O Ta Ta O O Bi Bi O O O O Bi Bi O O Ta Ta O O O O Sr Sr O O O O Ta Ta O O O O Bi Bi O O O O Bi Bi O O Ta Ta O O O O Sr Sr O O O O O O Ta Ta O O Bi Bi O O O O Bi Bi O O Ta Ta O O O O Sr Sr O O O O Ta Ta O O O O Bi Bi O O Mo Mo Mo Mo Mo Mo Mo Mo Mo Mo Mo Mo Mo Mo Mo Mo Mo Mo Mo Mo Mo Mo Mo Mo Mo Mo Mo Mo Mo Mo Mo Mo Mo Mo Mo Mo Mo Mo Mo Mo Mo Mo Mo Mo Mo Mo Mo Mo Mo Mo Mo Mo Mo Mo", "substrate_atoms": 112, "positions_from_the_learned_potential_A": [[-4.12, 5.88, 6.77], [4.15, 5.21, 6.77], [-0.22, 6.48, 7.88], [2.54, 4.6, 7.87], [-2.65, 6.31, 9.18], [0.11, 4.76, 9.18], [-2.68, 6.89, 10.98], [0.07, 4.18, 10.98], [-1.22, 8.24, 10.92], [1.53, 2.82, 10.93], [-4.07, 5.57, 11.44], [4.2, 5.49, 11.44], [2.79, 4.14, 13.06], [0.03, 1.39, 13.06], [0.13, 3.92, 13.06], [-2.63, 7.14, 13.06], [4.17, 5.45, 14.77], [-4.11, 5.62, 14.77], [1.6, 2.88, 15.16], [-1.15, 8.18, 15.16], [0.07, 4.16, 15.16], [-2.69, 6.91, 15.16], [0.15, 4.5, 17.01], [-2.61, 6.57, 17.01], [2.55, 4.32, 18.0], [-0.21, 6.75, 18.0], [1.3, 2.82, 19.21], [-1.46, 8.25, 19.21], [4.06, 5.48, 19.28], [-4.22, 5.59, 19.28], [-0.21, 9.52, 20.49], [-2.97, 7.08, 20.49], [2.91, 3.8, 21.49], [0.15, 1.73, 21.49], [2.83, 4.14, 23.33], [0.07, 1.39, 23.33], [4.36, 5.42, 23.33], [-3.91, 5.65, 23.33], [1.41, 2.85, 23.72], [-1.35, 8.22, 23.72], [-2.73, 6.91, 25.44], [0.03, 4.16, 25.44], [0.13, 1.16, 25.44], [2.89, 4.38, 25.44], [-1.31, 8.28, 27.12], [1.46, 2.79, 27.34], [0.08, 1.36, 27.56], [2.89, 4.15, 27.53], [-4.05, 5.53, 27.45], [4.22, 5.57, 27.24], [-0.22, 1.19, 29.41], [3.31, 4.32, 29.37], [-1.89, 5.92, 30.95], [0.45, 9.33, 30.18], [0.96, 7.98, 31.95], [-1.52, 9.0, 32.05], [1.39, 5.88, 6.77], [-1.36, 5.21, 6.77], [-0.22, 0.95, 7.88], [-2.98, 4.6, 7.87], [2.87, 6.31, 9.18], [0.11, 10.29, 9.18], [2.83, 6.89, 10.98], [0.07, 9.71, 10.98], [-1.22, 2.71, 10.92], [1.53, 8.35, 10.93], [1.44, 5.57, 11.44], [-1.31, 5.49, 11.44], [-2.73, 4.14, 13.06], [0.03, 6.92, 13.06], [0.13, 9.46, 13.06], [2.89, 7.14, 13.06], [-1.35, 5.45, 14.77], [1.41, 5.62, 14.77], [1.6, 8.42, 15.16], [-1.15, 2.65, 15.16], [0.07, 9.69, 15.16], [2.83, 6.91, 15.16], [0.15, 10.03, 17.01], [2.91, 6.57, 17.01], [-2.97, 4.32, 18.0], [-0.21, 1.22, 18.0], [1.3, 8.35, 19.21], [-1.46, 2.71, 19.21], [-1.46, 5.48, 19.28], [1.3, 5.59, 19.28], [-0.21, 3.98, 20.49], [2.55, 7.08, 20.49], [-2.61, 3.8, 21.49], [0.15, 7.27, 21.49], [-2.69, 4.14, 23.33], [0.07, 6.93, 23.33], [-1.15, 5.42, 23.33], [1.6, 5.65, 23.33], [1.41, 8.38, 23.72], [-1.35, 2.68, 23.72], [2.79, 6.91, 25.44], [0.03, 9.69, 25.44], [0.13, 6.69, 25.44], [-2.63, 4.38, 25.44], [-1.29, 2.78, 27.21], [1.45, 8.31, 27.05], [0.09, 6.9, 27.49], [-2.69, 4.11, 27.51], [1.47, 5.54, 27.51], [-1.29, 5.53, 27.56], [0.17, 7.42, 29.32], [-3.02, 3.79, 29.36], [3.31, 6.44, 30.34], [0.79, 4.36, 30.87], [0.82, 1.45, 32.1], [-1.7, 2.64, 32.02], [5.13, 5.25, 44.43], [-0.69, 1.25, 42.26], [5.13, 5.25, 40.01], [-0.7, 1.26, 37.76], [5.12, 5.25, 35.53], [-0.79, 1.22, 33.25], [-3.45, 4.02, 44.43], [-3.76, 5.56, 42.26], [-3.45, 4.03, 40.01], [-3.75, 5.57, 37.78], [-3.41, 4.02, 35.55], [-3.75, 5.61, 33.27], [3.29, 3.41, 44.43], [2.99, 4.94, 42.26], [3.29, 3.41, 40.01], [2.97, 4.94, 37.77], [3.28, 3.44, 35.55], [2.96, 4.9, 33.15], [0.23, 7.71, 44.43], [-0.08, 9.25, 42.26], [0.23, 7.71, 40.01], [-0.08, 9.25, 37.76], [0.22, 7.73, 35.54], [-0.0, 9.26, 33.38], [2.68, 6.48, 44.43], [2.37, 8.02, 42.26], [2.68, 6.48, 40.01], [2.37, 8.02, 37.77], [2.65, 6.48, 35.5], [2.37, 8.05, 33.42], [1.45, 1.56, 44.43], [1.15, 3.1, 42.26], [1.45, 1.57, 40.01], [1.14, 3.11, 37.78], [1.46, 1.53, 35.55], [1.16, 3.06, 33.35], [-1.61, 5.87, 44.43], [-1.92, 7.4, 42.26], [-1.61, 5.87, 40.01], [-1.92, 7.4, 37.77], [-1.59, 5.86, 35.5], [-1.93, 7.46, 33.36], [0.84, 4.64, 44.43], [0.53, 6.17, 42.26], [0.84, 4.64, 40.01], [0.54, 6.17, 37.76], [0.83, 4.65, 35.48], [0.5, 6.22, 33.15], [-1.0, 2.79, 44.43], [-1.31, 4.33, 42.26], [-1.0, 2.8, 40.01], [-1.3, 4.34, 37.77], [-0.98, 2.77, 35.54], [-1.26, 4.32, 33.22]], "relaxed_positions_A": [[-4.12, 5.88, 6.77], [4.15, 5.21, 6.77], [-0.22, 6.48, 7.88], [2.54, 4.6, 7.87], [-2.65, 6.31, 9.18], [0.11, 4.76, 9.18], [-2.68, 6.89, 10.98], [0.07, 4.18, 10.98], [-1.22, 8.24, 10.92], [1.53, 2.82, 10.93], [-4.07, 5.57, 11.44], [4.2, 5.49, 11.44], [2.79, 4.14, 13.06], [0.03, 1.39, 13.06], [0.13, 3.92, 13.06], [-2.63, 7.14, 13.06], [4.17, 5.45, 14.77], [-4.11, 5.62, 14.77], [1.6, 2.88, 15.16], [-1.15, 8.18, 15.16], [0.07, 4.16, 15.16], [-2.69, 6.91, 15.16], [0.15, 4.5, 17.01], [-2.61, 6.57, 17.01], [2.55, 4.32, 18.0], [-0.21, 6.75, 18.0], [1.3, 2.82, 19.21], [-1.46, 8.25, 19.21], [4.06, 5.48, 19.28], [-4.22, 5.59, 19.28], [-0.21, 9.52, 20.49], [-2.97, 7.08, 20.49], [2.91, 3.8, 21.49], [0.15, 1.73, 21.49], [2.83, 4.14, 23.33], [0.07, 1.39, 23.33], [4.36, 5.42, 23.33], [-3.91, 5.65, 23.33], [1.41, 2.85, 23.72], [-1.35, 8.22, 23.72], [-2.73, 6.91, 25.44], [0.03, 4.16, 25.44], [0.13, 1.16, 25.44], [2.89, 4.38, 25.44], [-1.31, 8.28, 27.12], [1.47, 2.79, 27.33], [0.09, 1.36, 27.55], [2.9, 4.16, 27.52], [-4.04, 5.54, 27.44], [4.22, 5.57, 27.23], [-0.19, 1.16, 29.4], [3.37, 4.33, 29.35], [-1.92, 5.93, 30.95], [0.4, 9.34, 30.17], [0.93, 7.92, 31.98], [-1.5, 8.96, 31.99], [1.39, 5.88, 6.77], [-1.36, 5.21, 6.77], [-0.22, 0.95, 7.88], [-2.98, 4.6, 7.87], [2.87, 6.31, 9.18], [0.11, 10.29, 9.18], [2.83, 6.89, 10.98], [0.07, 9.71, 10.98], [-1.22, 2.71, 10.92], [1.53, 8.35, 10.93], [1.44, 5.57, 11.44], [-1.31, 5.49, 11.44], [-2.73, 4.14, 13.06], [0.03, 6.92, 13.06], [0.13, 9.46, 13.06], [2.89, 7.14, 13.06], [-1.35, 5.45, 14.77], [1.41, 5.62, 14.77], [1.6, 8.42, 15.16], [-1.15, 2.65, 15.16], [0.07, 9.69, 15.16], [2.83, 6.91, 15.16], [0.15, 10.03, 17.01], [2.91, 6.57, 17.01], [-2.97, 4.32, 18.0], [-0.21, 1.22, 18.0], [1.3, 8.35, 19.21], [-1.46, 2.71, 19.21], [-1.46, 5.48, 19.28], [1.3, 5.59, 19.28], [-0.21, 3.98, 20.49], [2.55, 7.08, 20.49], [-2.61, 3.8, 21.49], [0.15, 7.27, 21.49], [-2.69, 4.14, 23.33], [0.07, 6.93, 23.33], [-1.15, 5.42, 23.33], [1.6, 5.65, 23.33], [1.41, 8.38, 23.72], [-1.35, 2.68, 23.72], [2.79, 6.91, 25.44], [0.03, 9.69, 25.44], [0.13, 6.69, 25.44], [-2.63, 4.38, 25.44], [-1.28, 2.78, 27.23], [1.45, 8.31, 27.06], [0.09, 6.9, 27.5], [-2.69, 4.11, 27.52], [1.48, 5.54, 27.52], [-1.29, 5.52, 27.56], [0.14, 7.42, 29.32], [-3.06, 3.83, 29.38], [3.34, 6.41, 30.36], [0.79, 4.4, 30.91], [0.77, 1.47, 32.06], [-1.7, 2.66, 32.05], [5.12, 5.24, 44.46], [-0.7, 1.25, 42.29], [5.12, 5.25, 40.05], [-0.72, 1.24, 37.79], [5.11, 5.25, 35.56], [-0.81, 1.22, 33.26], [-3.46, 4.01, 44.46], [-3.77, 5.55, 42.29], [-3.46, 4.02, 40.05], [-3.76, 5.56, 37.81], [-3.43, 4.01, 35.55], [-3.81, 5.65, 33.24], [3.28, 3.4, 44.46], [2.98, 4.93, 42.29], [3.28, 3.4, 40.05], [2.97, 4.93, 37.81], [3.28, 3.42, 35.56], [3.0, 4.85, 33.1], [0.22, 7.7, 44.46], [-0.09, 9.24, 42.29], [0.22, 7.71, 40.05], [-0.08, 9.25, 37.8], [0.19, 7.7, 35.56], [0.01, 9.25, 33.33], [2.67, 6.47, 44.46], [2.36, 8.01, 42.29], [2.67, 6.48, 40.05], [2.36, 8.01, 37.79], [2.63, 6.48, 35.52], [2.36, 8.02, 33.44], [1.44, 1.56, 44.46], [1.14, 3.09, 42.29], [1.44, 1.56, 40.05], [1.14, 3.1, 37.8], [1.43, 1.54, 35.56], [1.14, 3.04, 33.36], [-1.62, 5.86, 44.46], [-1.93, 7.39, 42.29], [-1.62, 5.86, 40.05], [-1.94, 7.4, 37.8], [-1.63, 5.86, 35.55], [-1.92, 7.46, 33.37], [0.83, 4.63, 44.46], [0.52, 6.16, 42.29], [0.83, 4.63, 40.05], [0.52, 6.17, 37.8], [0.84, 4.64, 35.54], [0.48, 6.23, 33.23], [-1.01, 2.78, 44.46], [-1.32, 4.32, 42.29], [-1.01, 2.79, 40.05], [-1.31, 4.32, 37.8], [-0.99, 2.79, 35.55], [-1.29, 4.29, 33.28]], "largest_force_eV_per_A": 0.048}, "notes_on_the_results": {"known_limit": "Against measurements of liquid metals on crystals with a gap, this method's works of separation did worse than predicting no change. They are those of ideal, clean faces, and can be many times the measured ones, above all on diamond, SiC and nitrides. Our DFT code often warns that a k-mesh, which is shifted off Γ, lacks the crystal's symmetry. For 107 bulk crystals with that warning, the HSE06 gaps were within 0.1 eV of VASP's. Its effect on the slabs is untested. ", "warnings": ["SrBi₂Ta₂O₉'s bare levels, and so the dipole, are those of its partly filled plane, and may be far from a real surface's. So may the line-up, where the crystals hardly bond.", "The joined cell has rearranged, moving an atom of O in SrBi₂Ta₂O₉ by 2.8 Å, and another search could end elsewhere.", "The crystals have begun to react or mix, and the values include that. These atoms have lost at least half of their shortest bonds to their own crystal, and are bonded to the other: 2 Bi of SrBi₂Ta₂O₉ (from O to Mo) and 4 O of SrBi₂Ta₂O₉ (from Bi to Mo)."]}, "run_times": ["structure search with the learned potential PET-MAD and D3 (166 atoms): 792 s on 16 vCPUs (AMD EPYC).", "r²SCAN+rVV10 potentials and edges of a bulk crystal in our DFT code (28 atoms): 16 s on 16 vCPUs (AMD EPYC).", "HSE06 band edges of a bulk crystal in our DFT code (28 atoms): 33 s on 60 vCPUs (AMD EPYC).", "r²SCAN+rVV10 relaxation of a slab in our DFT code, 3 runs (54 to 166 atoms): 38 to 323 s each on 16 vCPUs (AMD EPYC, Intel Xeon).", "r²SCAN+rVV10 single point of a slab in our DFT code, 3 runs (54 to 166 atoms): 61 to 652 s each on 16 vCPUs (AMD EPYC)."]}